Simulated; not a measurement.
{"property": "binding of a point defect to a dislocation", "host": "Ta", "host_structure": "bcc", "dislocation": "1/2⟨111⟩ 71° mixed dislocation", "burgers_vector": "1/2⟨111⟩, 2.84 Å long", "line": "⟨111⟩", "glide_plane": "{110}", "defect": "Zr in place of Ta", "series": ["Substitutes for Ta, and its vacancy, at the 1/2⟨111⟩ 71° mixed dislocation in Ta, by defect", "Zr in place of Ta at the dislocations of Ta, by dislocation", "Substitutional Zr at the 1/2⟨111⟩ 71° mixed dislocation in bcc elements, by host"], "definition": "The defect's energy in the perfect crystal less that at its best place found at the core, each over the same cell without it, so that a positive value means attraction. The defect is defined by the atoms added and removed, and may take any shape.", "cell": "A periodic cell of 414 atoms, 8.5 Å long along the line, has two straight dislocations of opposite sign. Each lies 19 Å from the nearest other, and the cell was strained to cancel its mean normal stresses across the line, which leaves shear stresses of up to 0.2 GPa. One dislocation takes the defect.", "method": "Plane-wave PAW DFT in our DFT code, at 0 K, with no vibrations or spin–orbit coupling. Every run has a cutoff of 330 eV (the middle of its fade, and below the program's default for many elements), with our DFT code's larger frozen core for Ta, and Gaussian smearing of 0.25 eV. PBEsol relaxed the structures, at its own lattice. The values in r²SCAN and RPBE are single points on those, scaled to each one's own volume. Each supercell's energy follows our DFT code's search for lower electronic states, magnetic ones included. The reference is a perfect supercell of 216 atoms with the same length along the line. Forces are under 0.02 eV/Å, with the atoms over 11 Å across the line from the defect held, on a 1×1×2 k-mesh that is shifted by a quarter step. Half-shifted meshes of 2×2×7 and 3×3×7 in the two cells, run from the same moments with no new search, change PBEsol's binding by +0.00 eV, which is added to each method's value. They also decide between places within 0.08 eV.", "search": "At the core the learned potential PET-MAD made 33 relaxations, from unlike sites and from random leaps. DFT relaxed 5 structures: the lowest of those and some sites picked for their strain or bonding. The perfect crystal was searched likewise, with 1 in DFT.", "known_errors": "This kind of calculation narrowly missed its check against measurements. r²SCAN gave 9 of 13 bindings within a factor of 1.5 (median error 18%), while H in Al, N in Fe, O in Ta and Ag in Al were 36 to 70% too weak. Differences between like cases had 13 of 16 signs right, but a median error of 53%, where 50% was allowed. That covers only the hosts Al, Fe, Ni, Cu, Ag, Ta and W. In a test with embedded-atom potentials, this cell bound a vacancy 14% more strongly in W and 15% more strongly in Fe than a cell over twice as wide. In 5 DFT repeats, a line at least half as long again changed the binding by 0.015 eV (3%) on average. In 11 random cases, a search twice as wide and from another seed changed none by over 0.03 eV (3%). On nine bindings in Al, Cu, Mo and W, eight of them in smaller cells, r²SCAN in VASP differed by 0.012 eV (2%) on average, and by at most 0.035 eV (9%). On 27 in Al, Nb and Ta it differed by 0.029 eV (4%) on average, and most for Fe, whose moments differed too: by 0.12 eV (14%) in Ta, and by 0.23 eV in Nb, where our DFT code found no binding. In 58 tests of r²SCAN, PBEsol and RPBE on small cells, these settings gave forces within 0.5% of those at 600 eV with the default cores.", "binding_energy_eV": {"PBEsol": 0.55, "r²SCAN": 0.57, "RPBE": 0.52}, "agreement": "All find attraction. They span 0.05 eV, or 9% of their mean size.", "by_place": {"about": "PBEsol's binding at each unlike place that it relaxed, on the relaxations' mesh, plus the finer meshes' change of the best place's binding. So the other rows can be 0.1 eV off.", "columns": ["x from the core's middle (Å)", "y", "the clean site's volume (% over the crystal's)", "nearest atoms", "binding (eV)"], "rows": [[-1.4, 1.8, 9.8, "14 Ta at 2.87–3.56 Å", 0.55], [-4.3, 2.0, 4.0, "13 Ta at 2.85–3.46 Å", 0.29], [-2.6, -12.3, -0.2, "14 Ta at 2.87–3.30 Å", 0.01, "between the dislocations"], [-1.2, -0.6, -4.4, "11 Ta at 2.63–3.28 Å", -0.03], [1.2, -0.5, -4.3, "11 Ta at 2.63–3.27 Å", -0.03]]}, "structures_in_PBEsol": {"about": "Of the main states. Atoms are given in Å from the guest, with z along the line, and at the core y normal to {110}. The crystal's nearest neighbours are 2.84 Å apart. A Löwdin charge depends on its basis, and suits only a comparison of the two places.", "clean_core": {"atoms_unlike_the_crystal's_by_common_neighbour_analysis_in_2.84_ang_of_line": {"other": 4}}, "at_the_core": {"ang_from_the_core's_middle": 2.3, "side": "away from the extra half-plane (stretched)", "clean_site's_Voronoi_volume_percent_over_the_crystal's": 9.8, "nearest_atoms": "14 Ta at 2.87–3.56 Å", "ang_off_its_site": 0.08, "host_atoms_that_moved_over_0.3_bonds": 0, "Lowdin_charge_e": 0.02, "moment_added_to_the_cell_muB": 0.0, "atoms": ["Zr 0.00 0.00 0.00", "Ta 0.22 -2.51 -1.37", "Ta 1.48 2.33 -0.82", "Ta -0.04 0.00 2.89", "Ta -0.09 0.00 -2.90", "Ta -1.42 2.35 0.98", "Ta 0.21 -2.52 1.50", "Ta -3.04 0.17 -1.05", "Ta -2.23 -2.29 0.62", "Ta 3.06 0.05 1.23", "Ta -1.40 2.33 -1.88", "Ta 1.45 2.29 2.03", "Ta 3.03 0.04 -1.63", "Ta -3.01 0.16 1.80", "Ta 2.59 -2.43 -0.30", "Ta -2.22 -2.27 -2.22"]}, "in_the_perfect_crystal": {"nearest_atoms": "14 Ta at 2.88–3.29 Å", "ang_off_its_site": 0.0, "host_atoms_that_moved_over_0.3_bonds": 0, "Lowdin_charge_e": -0.04, "moment_added_to_the_cell_muB": 0.0, "atoms": ["Zr 0.00 0.00 0.00", "Ta 0.00 0.00 -2.88", "Ta 0.00 0.00 2.88", "Ta -2.73 0.00 -0.96", "Ta 2.73 0.00 0.96", "Ta 1.37 -2.36 -0.96", "Ta -1.36 2.36 0.96", "Ta -1.37 -2.36 0.96", "Ta 1.37 2.36 -0.96", "Ta -1.34 -2.33 -1.90", "Ta 1.35 -2.33 1.90", "Ta -1.34 2.33 -1.90", "Ta -2.69 0.00 1.90", "Ta 2.69 0.00 -1.90", "Ta 1.35 2.33 1.90"]}}, "run_times": ["PBEsol relaxation of the host alone in the dipole's cell, with a search for lower electronic states, in our DFT code (414 atoms): 94 s on one H200.", "a search of a defect's sites and shapes, with the learned potential PET-MAD, 2 runs (216 to 414 atoms): 73 to 112 s each on 16 vCPUs (AMD EPYC).", "PBEsol relaxation of the defect in the dipole's cell, with a search for lower electronic states, in our DFT code, 5 runs (414 atoms): 88 to 93 s each on one H100.", "PBEsol single point of the host alone in the dipole's cell, on a finer mesh, in our DFT code (414 atoms): 33 s on one H200.", "PBEsol single point of the defect in the dipole's cell, on a finer mesh, in our DFT code (414 atoms): 30 s on one H100.", "r²SCAN single point of the defect in the dipole's cell, with a search for lower electronic states, in our DFT code (414 atoms): 158 s on one H100.", "r²SCAN single point of the host alone in the dipole's cell, with a search for lower electronic states, in our DFT code (414 atoms): 128 s on one H100.", "RPBE single point of the defect in the dipole's cell, with a search for lower electronic states, in our DFT code (414 atoms): 74 s on one H100.", "RPBE single point of the host alone in the dipole's cell, with a search for lower electronic states, in our DFT code (414 atoms): 69 s on one H200.", "PBEsol relaxation of the host alone in the perfect supercell, with a search for lower electronic states, in our DFT code (216 atoms): 680 s on 16 vCPUs (AMD EPYC).", "PBEsol relaxation of the defect in the perfect supercell, with a search for lower electronic states, in our DFT code (216 atoms): 28 s on one H100.", "PBEsol single point of the host alone in the perfect supercell, on a finer mesh, in our DFT code (216 atoms): 20 s on one H200.", "PBEsol single point of the defect in the perfect supercell, on a finer mesh, in our DFT code (216 atoms): 20 s on one H100.", "r²SCAN single point of the defect in the perfect supercell, with a search for lower electronic states, in our DFT code (216 atoms): 40 s on one H100.", "r²SCAN single point of the host alone in the perfect supercell, with a search for lower electronic states, in our DFT code (216 atoms): 1,587 s on 16 vCPUs (AMD EPYC).", "RPBE single point of the defect in the perfect supercell, with a search for lower electronic states, in our DFT code (216 atoms): 25 s on one H100.", "RPBE single point of the host alone in the perfect supercell, with a search for lower electronic states, in our DFT code (216 atoms): 688 s on 16 vCPUs (AMD EPYC)."]}